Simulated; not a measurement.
{"reaction": "MoO2(acac)2 + AlCl3 → MoO2(acac)Cl + Al(acac)Cl2", "what": "Exchange of ligands in the gas: acac on Mo changes places with Cl on the Al of AlCl3.", "abbreviations": {"acac": "acetylacetonate, C5H7O2"}, "about": "One reaction of two uncharged molecules in the gas. The first is a precursor for atomic layer or chemical vapour deposition, a fragment of one or the product of its earlier exchanges, and the other a co-reactant, etchant, by-product or radical that it may meet. Such reactions run where doses overlap, and are only analogues of those on a surface. The reaction was listed by rule, so the same pair may react faster in another way, and its molecules may never have been made. Each is taken as a monomer, though some, such as BH3 and many of Al's, dimerise. Formulas show which atoms are joined, and no multiple bonds.", "method": {"program": "PySCF 2.15.1, in Gaussian basis sets with density fitting. Elements beyond Kr have scalar-relativistic core potentials, and lighter ones no relativity.", "search": "The learned potential OrbMol-v2 searched each molecule's shapes, conformers and spins. It sought the path from random guesses with the bonds half made, and by drawing the free molecules together, and followed each saddle down on both sides. Isomers of one complex are taken to interconvert freely.", "structures": "The lowest few forms of each molecule and the lowest path's saddles were relaxed in ωB97X-D3(BJ), in def2-TZVP with def2-SVP on C and H. So were that path's intermediates, and the reactants' complex and the deepest one where the potential binds them by over 34 kJ/mol, in one whole spin. That functional also gave the harmonic vibrations (by finite differences), the dipoles, the Mayer bond orders and the Hirshfeld charges, whose free atoms are spherical, spin-restricted Hartree–Fock ones. A structure that is marked as repeated is ωB97X-V's instead, as are its vibrations.", "energies": "Single points on those structures in def2-TZVPD, with no counterpoise correction. ωB97M-V is the main method, and each molecule has the spin that is lowest in it. Open shells are unrestricted, and so is a singlet saddle, pair's complex or molecule with a partly filled d shell, where ωB97X-D3(BJ) finds that lower. Those states were tested for stability only in that functional, from which the others start. The d⁰ molecules of Cr, Ru and Os were tested too, unless a doubt says otherwise, but are taken as open shells only where all four functionals prefer that by 8 kJ/mol or more, since exact exchange favours it. Other singlet molecules are restricted and untested. r²SCAN has no exact exchange, and usually puts barriers too low. Spin–orbit coupling is left out, but for the levels of free O, OH and halogen atoms, which are from separate first-order PBE0 runs in our DFT code.", "thermal_terms": "Ideal gases at 1 bar, of rigid rotors with unscaled harmonic vibrations, each in one conformer. The entropy of modes under about 100 cm⁻¹ is damped by Grimme's formula. All the methods share these terms.", "rates": "Transition-state theory from the free reactants over each saddle, with Eckart's tunnelling. That is in series with their meeting, as hard spheres 5 Å across, and with the products' parting, by detailed balance with such a meeting (or for a single product, with its falling apart at kT/h). They're forward rates, in the limit of high pressure, with any complex in a steady state. An error of 10 kJ/mol changes one eightfold at 300 °C. The shared entropies' error can be tenfold too, and isn't in the spread."}, "known_errors": ["Against measurements on small molecules, ωB97M-V missed three of our five marks. Its reaction enthalpies are off by 7 kJ/mol on average (8%) in 27 cases with no transition metal, which passed, and by 20 (24%) in 14 with one, which missed. Its 16 rates of abstraction are off threefold on average, which passed. Its 12 other rates are off twentyfold, and their changes between like cases by 106%, which missed. The worst are its only two of transition metals: Ti(NMe2)4 with NH3 is ten million times too slow, for no known reason, and Fe(CO)4 with H2, which changes spin, 20,000 times too fast. Its 20 activation energies are off by 7 kJ/mol (42%), which missed. In that order CCSD(T), which lacks that Ti case, is off by 6%, 16%, elevenfold, eightfold and 21%. Four more cases have no calculated rate. Nearly all the rates are of silanes and germanes, and none is of Mo, W, Ru, Rh or Ir, nor of an exchange between centres, a silylation, an addition to an oxo or a transfer of O.", "In 47 random cases with a rate, most of them small, a separate search from other random starts gave one over ten times higher in 1 (2%), by 300,000 times, and over ten times lower in 2.", "DFT refines only the potential's lowest saddle for a stage, unless that fails. "], "molecules": {"MoO2(acac)2": {"spin": "singlet", "reacting_bonds": ["Mo–O 2.00 Å, order 0.58; summed over that group's 2 donor atoms, 0.95"], "charges_e": ["Mo +0.93"], "dipole_D": 7.13, "symmetry_number": 2}, "AlCl3": {"spin": "singlet", "reacting_bonds": ["Al–Cl 2.07 Å, order 1.27"], "charges_e": ["Al +0.54"], "dipole_D": 0.0, "symmetry_number": 6}, "MoO2(acac)Cl": {"spin": "singlet", "reacting_bonds": ["Mo–Cl 2.30 Å, order 0.99"], "charges_e": ["Mo +0.92"], "dipole_D": 7.76, "symmetry_number": 1}, "Al(acac)Cl2": {"spin": "singlet", "reacting_bonds": ["Al–O 1.80 Å, order 0.78; summed over that group's 2 donor atoms, 1.56"], "charges_e": ["Al +0.47"], "dipole_D": 7.4, "symmetry_number": 2}}, "reaction_enthalpy_at_298_K_kJ_mol": {"ωB97M-V": -120.0, "PW6B95-D3(BJ)": -126.1, "PBE0-D3(BJ)": -128.0, "r²SCAN-D4": -123.9, "range": "8.0 kJ/mol, 6% of their mean size", "signs": "agree"}, "of_which_zero_point_kJ_mol": 1.8, "reaction_entropy_at_298_K_J_mol_K": 16.2, "ωB97M-V_reaction_free_energy_at_1_bar_kJ_mol": {"100 °C": -125.9, "200 °C": -127.3, "300 °C": -128.7, "400 °C": -130.1}, "paths": [{"whole_spin": "singlet", "tries": 120, "path": "The lowest found. A lower one may exist.", "stages": [{"saddle_between": "an intermediate with both the old and the new bonds and the products' complex, by descents in DFT", "imaginary_mode_cm-1": "61i", "enthalpy_over_the_free_reactants_at_298_K_kJ_mol": {"ωB97M-V": -92.5, "PW6B95-D3(BJ)": -99.3, "PBE0-D3(BJ)": -94.1, "r²SCAN-D4": -90.7, "range": "8.6 kJ/mol, 9% of their mean size", "signs": "agree"}, "of_which_zero_point_kJ_mol": 4.3, "entropy_at_298_K_J_mol_K": -184.3, "parting": ["Mo–O 2.66 Å, order 0.11", "Al–Cl 3.05 Å, order 0.11"], "forming": ["Mo–Cl 2.34 Å, order 0.93", "Al–O 1.83 Å, order 0.75; summed over that group's 2 donor atoms, 1.42"], "charge_on_the_first_reactants_atoms_e": 0.26, "structure_Å": "Mo 0.00 0.00 0.00; C 3.46 -5.93 0.57; H 2.87 -6.53 -0.14; H 4.51 -5.98 0.26; H 3.36 -6.34 1.59; C 3.00 -4.50 0.49; O 2.99 -3.99 -0.68; C 2.63 -3.78 1.64; H 2.75 -4.26 2.61; C 2.03 -2.52 1.60; C 1.61 -1.83 2.86; H 0.53 -1.94 2.99; H 1.83 -0.76 2.78; H 2.13 -2.26 3.72; O 1.81 -1.89 0.47; C 0.28 3.23 3.25; H 1.02 2.64 3.80; H -0.56 3.51 3.91; H 0.75 4.16 2.90; C -0.21 2.46 2.06; O 0.49 1.52 1.63; C -1.45 2.86 1.43; H -2.02 3.67 1.89; C -1.89 2.35 0.24; C -3.12 2.85 -0.45; H -3.82 2.02 -0.59; H -2.84 3.22 -1.45; H -3.60 3.66 0.12; O -1.28 1.39 -0.44; O -0.36 -0.94 -1.32; O -0.64 -0.85 1.29; Al 2.91 -2.18 -0.96; Cl 2.13 0.75 -0.63; Cl 4.85 -1.52 -0.44; Cl 2.22 -1.96 -2.91"}], "lowest_complexes_found": [{"what": "the products' complex", "enthalpy_over_the_free_reactants_at_298_K_kJ_mol": {"ωB97M-V": -189.6, "PW6B95-D3(BJ)": -202.2, "PBE0-D3(BJ)": -196.4, "r²SCAN-D4": -197.9, "range": "12.6 kJ/mol, 6% of their mean size", "signs": "agree"}, "entropy_at_298_K_J_mol_K": -187.6, "parting": ["Mo–O 3.95 Å, order 0.00", "Al–Cl 4.11 Å, order 0.00"], "forming": ["Mo–Cl 2.29 Å, order 1.07", "Al–O 1.81 Å, order 0.79; summed over that group's 2 donor atoms, 1.51"], "other_bonds_between_the_two": ["Mo–Cl 2.79 Å, order 0.42", "O–Al 1.93 Å, order 0.55"], "charge_on_the_first_reactants_atoms_e": 0.28}]}], "rates": {"°C": [100, 200, 300, 400], "log10_rate_constant_cm3_per_molecule_and_s": {"ωB97M-V": [-9.6, -9.6, -9.6, -9.6], "PW6B95-D3(BJ)": [-9.6, -9.6, -9.6, -9.5], "PBE0-D3(BJ)": [-9.6, -9.6, -9.6, -9.6], "r²SCAN-D4": [-9.6, -9.6, -9.6, -9.6], "range": [0.0, 0.0, 0.0, 0.1]}, "ωB97M-V_log10_chance_per_collision": [0.0, 0.0, 0.0, -0.1], "ωB97M-V_limited_at_300_°C_by": "the reactants' meeting, so this is only a ceiling, and the need to line up can make the real rate far lower", "ωB97M-V_tunnelling_factor_at_the_highest_saddle": [1.0, 1.0, 1.0, 1.0]}, "doubts": ["Some of these results are doubtful; see the notes after them."], "notes_on_the_results": {"doubts": ["In DFT the singlet path stops at an intermediate, and the rest of the way wasn't followed, so a higher saddle may have been missed.", "Its highest saddle lies below the free reactants in electronic energy, where transition-state theory overstates the rate. No barrier was sought on the way into the complex before it."]}, "run_times": ["search over shapes, conformers and spins, with the learned potential OrbMol-v2 (31 atoms): 189 s on 16 vCPUs (AMD EPYC).", "ωB97X-D3(BJ) relaxations and vibrations, and single points in four functionals, in PySCF (31 atoms): 3,719 s on 32 vCPUs (AMD EPYC).", "search over shapes, conformers and spins, with the learned potential OrbMol-v2, 3 runs (4 to 18 atoms): 13 to 75 s each on 4 vCPUs (AMD EPYC, Intel Xeon).", "ωB97X-D3(BJ) relaxations and vibrations, and single points in four functionals, in PySCF (4 atoms): 68 s on 4 vCPUs (AMD EPYC).", "ωB97X-D3(BJ) relaxations and vibrations, and single points in four functionals, in PySCF (18 atoms): 1,301 s on 16 vCPUs (AMD EPYC).", "ωB97X-D3(BJ) relaxations and vibrations, and single points in four functionals, in PySCF (17 atoms): 1,246 s on 8 vCPUs (AMD EPYC).", "search for a reaction's path, with the learned potential OrbMol-v2 (35 atoms): 3,985 s on 16 vCPUs (AMD EPYC).", "ωB97X-D3(BJ) saddle search and vibrations, and single points in four functionals, in PySCF (35 atoms): 29,670 s on 32 vCPUs (AMD EPYC).", "ωB97X-D3(BJ) relaxation of a complex, its vibrations, and single points in four functionals, in PySCF, 2 runs (35 atoms): 12,562 to 19,544 s each on 32 vCPUs (AMD EPYC).", "ωB97X-V relaxation of a complex, its vibrations, and single points in four functionals, in PySCF (35 atoms): 23,652 s on 32 vCPUs (AMD EPYC)."]}